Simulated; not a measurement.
{"material": "Fd-3m TiW(110) [bcc (110)] on I4₁/amd LuVO₄(100)", "family": "metals on semiconductors and insulators", "design": {"substrate": "LuVO4", "film": "TiW", "fit": 1}, "method": "One abrupt interface between two stoichiometric slabs in vacuum, at 0 K, with the film strained to the substrate. Indices are on the axes of each space group's standard setting. Each crystal was relaxed beforehand in r²SCAN+rVV10 in VASP. The learned potential PET-MAD ranked its faces and endings, and with D3 chose the arrangement, and but for magnetic metals and some other magnets set the film's thinning and inner displacements and each slab's far face, which DFT holds as they are. r²SCAN+rVV10 in our DFT code (PAW, 480 eV, dipole correction) relaxed up to 6 Å on each side of the interface, and the same atoms of each slab alone, for up to three pairs of endings. The values are those of the pair with the highest work of separation less the cost of its two cuts, which is the potential's less what the bare slabs gain in DFT. Band edges are those of the unstrained bulk crystals in HSE06, plus any spin–orbit shift from r²SCAN in VASP, lined up by the atoms' potentials in each slab's middle, and followed to the interface along any field there.", "check_against_measurements": {"summary": "The barriers were compared with published measurements on 249 pairs, whatever face was measured and with a pair's two barriers related by its measured gap, and were 0.45 eV off for electrons and 0.53 for holes (root mean square), with the largest misses on wide gaps. Their differences between two substrates under one metal beat predicting none, though for electrons only narrowly without the gaps of over 5 eV, but those between two metals on one substrate didn't: they were 0.44 eV off against 0.38, though 70% of those measured at 0.2 eV or more had the right sign. The works were compared with those of 62 pairs, mostly from liquid drops on ceramics or glass and then raised by 28% (the median by which the solid metals' calculated surface energies exceed their liquids' measured surface tensions), and were 0.76 J/m² too high on average, most of all on nitrides, SiC and diamond, and their differences were worse than predicting none (1.04 against 0.54 J/m²). The dipole is unchecked. Where two metals' barriers were calculated to differ by 0.65 eV or more, the measured difference was typically a third of that, so a ranking of metals is the calculation's, and may not hold in real contacts. The 25 electron barriers that were calculated at 0.6 eV or less, with 1.5 eV or more for holes, were 0.5 eV too low on average. About a fifth of the library was added after this comparison: most of its magnets, ordered alloys and semimetals, every crystal of over 24 atoms, and those with Pr, Nd or a noble gas. Eleven electron barriers with those metals, seven of them Cr's, were then 0.77 eV off, or 0.43 without Cr on BN, which was 2.2 eV too low. Three more were stopped unfinished.", "properties": {"electron barrier": {"bar": "missed, with an error in a change of substrate of 0.63 eV, against a bar of 0.40 and 1.31 for predicting no change", "least_change_taken_as_resolved": "0.65 eV"}, "hole barrier": {"bar": "missed, with an error in a change of substrate of 0.80 eV, against a bar of 0.40 and 1.71 for predicting no change", "least_change_taken_as_resolved": "0.8 eV"}}, "failed": {"a barrier's change between two metals on one substrate": "an error of 0.44 eV, against a bar of 0.40 and 0.38 for predicting no change", "work of separation": "an error in a change of 1.04 J/m², against a bar of 0.45 and 0.54 for predicting no change"}}, "known_limit": "Against measurements of liquid metals on crystals with a gap, this method's works of separation did worse than predicting no change. They are those of ideal, clean faces, and can be many times the measured ones, above all on diamond, SiC and nitrides. Where our DFT code holds a lanthanide's 4f shell in the core, it uses pslibrary's PAW files with an added f projector. That projector was set by agreement with VASP, so a repeat in VASP isn't wholly independent.", "warnings": ["The 4f electrons of Lu are held in the core, as for a trivalent atom, by pslibrary's PAW files with an added f projector that was set by agreement with VASP.", "TiW is a small ordered cell, which stands for a crystal whose mixed atoms are usually disordered.", "Nothing tests how far the two crystals would react in time, or whether this interface could be grown. Other faces, endings or oxygen contents can give very different values."], "caution": "Some of these results are doubtful; see the notes after them.", "substrate": {"formula": "LuVO4", "space_group": "I4_1/amd", "lattice_lengths_A": [6.945, 6.945, 6.195], "face": "(100)", "cells_in_the_ending": 1, "outer_planes_before_relaxing": "O₂, Lu₂V₂O₄ at 1.3 Å, O₂ at 2.6 Å", "on_the_relaxed_bare_face": "each element's outermost atom lies at a depth of 0.0 Å for O, 1.2 Å for V and 1.3 Å for Lu", "hse06_gap_eV": 4.42, "r2scan_rvv10_gap_without_spin_orbit_coupling_eV": 3.26, "spin_orbit_coupling_included": true, "bare_ionisation_energy_eV": 8.71, "bare_electron_affinity_eV": 4.29}, "film": {"formula": "TiW", "space_group": "Fd-3m", "lattice_lengths_A": [6.341, 6.341, 6.341], "face": "(110)", "cells_in_the_ending": 1, "outer_planes_before_relaxing": "Ti₂W₂, Ti₂W₂ at 2.2 Å", "on_the_relaxed_bare_face": "each element's outermost atom lies at a depth of 0.0 Å for Ti and 0.2 Å for W", "note": "The lattice lengths are the unstrained crystal's, and the bare levels the strained film's.", "bare_work_function_eV": 4.58}, "fit": "3 cells of TiW(110) on 2 of LuVO₄(100), with [001] along [001], in 86.0 Å² and 216 atoms; the film is strained by +3.3% and −2.3% in the plane and −0.1% along its normal", "values": {"electron_barrier_eV": 0.51, "hole_barrier_eV": 3.91, "work_of_separation_J_per_m2": 2.34, "shortest_distance_across_A": 1.93, "interface_dipole_eV": -0.22}, "standard_errors": {"electron_barrier_eV": 0.2, "hole_barrier_eV": 0.2, "interface_dipole_eV": 0.2}, "definitions": {"electron_barrier_eV": "The substrate's conduction edge less the Fermi level.", "hole_barrier_eV": "The Fermi level less the substrate's valence edge.", "work_of_separation_J_per_m2": "The energy to part the interface into two relaxed slabs, with the film still strained.", "shortest_distance_across_A": "The shortest distance between an atom of the substrate and one of the film.", "interface_dipole_eV": "How far joining raises the film's levels against the substrate's, from where a common vacuum level puts them.", "standard_errors": "Rough allowances for tied endings, a field in a slab, charge in r²SCAN's bands or a semimetal's gap on the k-mesh. They aren't statistical, and leave out the method's own error."}, "search": ["the learned potential PET-MAD, with D3's dispersion, relaxed 32 placings, and has a work of separation of 2.40 J/m² for this one", "LuVO₄ ends, before relaxing and in one cell of its face, in O₂, Lu₂V₂O₄ at 1.3 Å, O₂ at 2.6 Å", "TiW ends, before relaxing and in one cell of its face, in Ti₂W₂, Ti₂W₂ at 2.2 Å", "TiW's indices are on its ordered cell's axes, and its (110) is the (110) face of its parent bcc"], "other_endings": [], "bonding": "shortest distance across 1.93 Å (Ti–O, the film's atom first); contacts within 1.17 times their covalent radii and 0.7 Å of both atoms' shortest: Ti–O 15.1 per nm² at 1.93–2.39 Å, W–O 7.0 per nm² at 2.09–2.57 Å, Ti–V 2.3 per nm² at 2.70–2.71 Å, W–V 3.5 per nm² at 2.78–3.33 Å, W–Lu 1.2 per nm² at 3.43 Å", "structure": {"cell_A": [[6.195, 0.0, 0.0], [0.0, 13.891, 0.0], [0.0, 0.0, 46.08]], "symbols": "O O Lu Lu V V O O O O O O O O Lu Lu V V O O O O O O O O Lu Lu V V O O O O O O O O Lu Lu V V O O O O O O O O Lu Lu V V O O O O O O O O Lu Lu V V O O O O O O O O Lu Lu V V O O O O O O O O Lu Lu V V O O O O O O O O Lu Lu V V O O O O O O O O Lu Lu V V O O O O O O O O Lu Lu V V O O O O O O O O Lu Lu V V O O O O O O Ti Ti W W Ti Ti W W Ti Ti W W Ti Ti W W Ti Ti W W Ti Ti W W Ti Ti W W Ti Ti W W Ti Ti W W Ti Ti W W Ti Ti W W Ti Ti W W Ti Ti W W Ti Ti W W Ti Ti W W Ti Ti W W Ti Ti W W Ti Ti W W", "substrate_atoms": 144, "positions_from_the_learned_potential_A": [[5.01, 3.47, 6.77], [5.84, 6.95, 6.77], [1.53, 13.89, 8.1], [3.13, 3.47, 8.1], [6.17, 3.47, 7.94], [4.67, 13.89, 7.95], [1.12, 2.18, 7.9], [3.53, 1.29, 7.9], [1.13, 4.76, 7.9], [3.53, 5.65, 7.9], [5.71, 13.88, 9.33], [5.14, 3.47, 9.33], [2.0, 13.89, 10.23], [2.66, 3.47, 10.23], [4.67, 3.47, 11.5], [6.18, 0.0, 11.51], [3.09, 13.89, 11.54], [1.56, 3.47, 11.54], [4.17, 5.64, 11.54], [0.47, 4.78, 11.54], [4.18, 1.3, 11.54], [0.48, 2.17, 11.54], [2.64, 3.47, 12.85], [2.0, 0.0, 12.85], [5.1, 3.47, 13.7], [5.74, 6.95, 13.7], [1.55, 0.0, 15.01], [3.1, 3.47, 15.01], [0.0, 3.47, 15.01], [4.65, 0.0, 15.01], [1.1, 2.16, 15.01], [3.55, 1.31, 15.01], [1.1, 4.78, 15.01], [3.55, 5.64, 15.01], [5.74, 0.0, 16.32], [5.1, 3.47, 16.32], [2.0, 0.0, 17.17], [2.64, 3.47, 17.17], [4.65, 3.47, 18.48], [0.0, 0.0, 18.48], [3.1, 0.0, 18.48], [1.55, 3.47, 18.48], [4.19, 5.64, 18.48], [0.45, 4.78, 18.48], [4.19, 1.31, 18.48], [0.45, 2.16, 18.48], [2.64, 3.47, 19.79], [2.0, 0.0, 19.79], [5.1, 3.47, 20.64], [5.74, 6.95, 20.64], [1.59, 0.01, 21.98], [3.09, 3.48, 21.98], [0.01, 3.49, 21.94], [4.68, 13.87, 21.95], [1.1, 2.19, 22.04], [3.63, 1.33, 22.03], [1.12, 4.77, 21.91], [3.55, 5.64, 21.94], [5.85, 13.68, 23.18], [5.16, 3.64, 23.3], [1.96, 0.4, 24.32], [2.67, 3.72, 24.49], [4.75, 3.38, 25.39], [0.0, 13.88, 25.3], [3.19, 0.48, 25.56], [1.8, 3.48, 25.96], [4.59, 5.61, 25.68], [0.5, 4.79, 26.57], [4.57, 1.32, 24.82], [0.38, 2.1, 26.49], [3.06, 2.16, 26.62], [1.8, 13.42, 26.83], [5.01, 10.41, 6.77], [5.84, 0.0, 6.77], [1.53, 6.94, 8.1], [3.13, 10.42, 8.1], [6.17, 10.42, 7.94], [4.67, 6.94, 7.95], [1.12, 9.12, 7.9], [3.53, 8.23, 7.9], [1.13, 11.71, 7.9], [3.53, 12.6, 7.9], [5.71, 6.94, 9.33], [5.14, 10.42, 9.33], [2.0, 6.94, 10.23], [2.66, 10.42, 10.23], [4.67, 10.42, 11.5], [6.18, 6.95, 11.51], [3.09, 6.94, 11.54], [1.56, 10.42, 11.54], [4.17, 12.58, 11.54], [0.47, 11.72, 11.54], [4.18, 8.25, 11.54], [0.48, 9.11, 11.54], [2.64, 10.42, 12.85], [2.0, 6.95, 12.85], [5.1, 10.42, 13.7], [5.74, 13.89, 13.7], [1.55, 6.95, 15.01], [3.1, 10.42, 15.01], [0.0, 10.42, 15.01], [4.65, 6.95, 15.01], [1.1, 9.11, 15.01], [3.55, 8.25, 15.01], [1.1, 11.73, 15.01], [3.55, 12.58, 15.01], [5.74, 6.95, 16.32], [5.1, 10.42, 16.32], [2.0, 6.95, 17.17], [2.64, 10.42, 17.17], [4.65, 10.42, 18.48], [0.0, 6.95, 18.48], [3.1, 6.95, 18.48], [1.55, 10.42, 18.48], [4.19, 12.58, 18.48], [0.45, 11.73, 18.48], [4.19, 8.25, 18.48], [0.45, 9.11, 18.48], [2.64, 10.42, 19.79], [2.0, 6.95, 19.79], [5.1, 10.42, 20.64], [5.74, 13.89, 20.64], [1.54, 6.94, 21.96], [3.04, 10.43, 21.97], [6.17, 10.42, 21.94], [4.62, 6.96, 21.91], [1.04, 9.1, 22.03], [3.5, 8.25, 21.98], [1.1, 11.71, 21.96], [3.52, 12.61, 21.98], [5.69, 6.94, 23.24], [4.98, 10.45, 23.16], [1.93, 6.61, 24.24], [2.61, 10.44, 24.37], [4.57, 10.48, 25.23], [0.01, 7.04, 25.29], [3.09, 6.61, 25.54], [1.33, 10.43, 25.58], [4.08, 12.78, 25.69], [0.28, 11.72, 25.26], [4.0, 8.18, 25.75], [0.24, 9.17, 25.2], [3.49, 10.54, 27.13], [1.75, 7.34, 26.8], [0.41, 1.09, 39.31], [5.03, 3.4, 39.31], [1.95, 3.4, 39.13], [3.48, 1.08, 39.13], [3.49, 3.41, 37.03], [1.94, 1.09, 37.03], [5.05, 1.09, 37.07], [0.39, 3.4, 37.07], [0.4, 1.09, 34.81], [5.04, 3.41, 34.81], [1.95, 3.41, 34.81], [3.49, 1.09, 34.81], [3.48, 3.42, 32.56], [1.94, 1.1, 32.54], [5.02, 1.1, 32.57], [0.39, 3.41, 32.57], [0.39, 1.06, 30.32], [4.99, 3.42, 30.37], [1.91, 3.43, 30.32], [3.47, 1.08, 30.28], [3.41, 3.44, 28.16], [1.91, 1.17, 27.96], [5.13, 1.01, 28.25], [0.26, 3.39, 28.23], [0.41, 5.72, 39.31], [5.03, 8.03, 39.31], [1.95, 8.03, 39.13], [3.48, 5.71, 39.13], [3.49, 8.04, 37.03], [1.94, 5.72, 37.03], [5.05, 5.72, 37.07], [0.39, 8.03, 37.07], [0.4, 5.72, 34.81], [5.04, 8.04, 34.81], [1.95, 8.04, 34.81], [3.49, 5.72, 34.81], [3.5, 8.01, 32.55], [1.94, 5.72, 32.52], [5.04, 5.72, 32.53], [0.4, 8.01, 32.57], [0.4, 5.75, 30.23], [5.02, 8.0, 30.3], [1.96, 8.02, 30.32], [3.47, 5.74, 30.22], [3.56, 8.11, 27.74], [1.89, 5.64, 27.82], [4.93, 5.64, 27.88], [0.47, 8.18, 28.2], [0.41, 10.35, 39.31], [5.03, 12.66, 39.31], [1.95, 12.66, 39.13], [3.48, 10.34, 39.13], [3.49, 12.67, 37.03], [1.94, 10.35, 37.03], [5.05, 10.35, 37.07], [0.39, 12.66, 37.07], [0.4, 10.35, 34.81], [5.04, 12.67, 34.81], [1.95, 12.67, 34.81], [3.49, 10.35, 34.81], [3.5, 12.68, 32.58], [1.95, 10.34, 32.63], [5.04, 10.34, 32.63], [0.4, 12.68, 32.59], [0.44, 10.34, 30.51], [5.02, 12.66, 30.34], [1.97, 12.66, 30.35], [3.52, 10.33, 30.47], [3.61, 12.69, 27.7], [1.99, 10.4, 28.33], [5.14, 10.36, 28.39], [0.49, 12.59, 28.18]], "relaxed_positions_A": [[5.01, 3.47, 6.77], [5.84, 6.95, 6.77], [1.53, 13.89, 8.1], [3.13, 3.47, 8.1], [6.17, 3.47, 7.94], [4.67, 13.89, 7.95], [1.12, 2.18, 7.9], [3.53, 1.29, 7.9], [1.13, 4.76, 7.9], [3.53, 5.65, 7.9], [5.71, 13.88, 9.33], [5.14, 3.47, 9.33], [2.0, 13.89, 10.23], [2.66, 3.47, 10.23], [4.67, 3.47, 11.5], [6.18, 0.0, 11.51], [3.09, 13.89, 11.54], [1.56, 3.47, 11.54], [4.17, 5.64, 11.54], [0.47, 4.78, 11.54], [4.18, 1.3, 11.54], [0.48, 2.17, 11.54], [2.64, 3.47, 12.85], [2.0, 0.0, 12.85], [5.1, 3.47, 13.7], [5.74, 6.95, 13.7], [1.55, 0.0, 15.01], [3.1, 3.47, 15.01], [0.0, 3.47, 15.01], [4.65, 0.0, 15.01], [1.1, 2.16, 15.01], [3.55, 1.31, 15.01], [1.1, 4.78, 15.01], [3.55, 5.64, 15.01], [5.74, 0.0, 16.32], [5.1, 3.47, 16.32], [2.0, 0.0, 17.17], [2.64, 3.47, 17.17], [4.65, 3.47, 18.48], [0.0, 0.0, 18.48], [3.1, 0.0, 18.48], [1.55, 3.47, 18.48], [4.19, 5.64, 18.48], [0.45, 4.78, 18.48], [4.19, 1.31, 18.48], [0.45, 2.16, 18.48], [2.64, 3.47, 19.79], [2.0, 0.0, 19.79], [5.1, 3.47, 20.64], [5.74, 6.95, 20.64], [1.59, -0.0, 22.0], [3.1, 3.48, 22.03], [0.04, 3.47, 21.91], [4.66, 13.85, 21.94], [1.14, 2.17, 21.97], [3.62, 1.31, 22.01], [1.13, 4.77, 21.93], [3.58, 5.63, 21.98], [5.84, 13.65, 23.16], [5.18, 3.5, 23.25], [1.93, 0.31, 24.24], [2.66, 3.59, 24.35], [4.7, 3.35, 25.32], [0.05, 13.87, 25.25], [3.18, 0.43, 25.51], [1.73, 3.52, 25.84], [4.56, 5.55, 25.08], [0.47, 4.84, 26.44], [4.57, 1.25, 24.82], [0.37, 2.2, 26.23], [2.96, 2.16, 26.52], [1.72, 13.51, 26.77], [5.01, 10.41, 6.77], [5.84, 0.0, 6.77], [1.53, 6.94, 8.1], [3.13, 10.42, 8.1], [6.17, 10.42, 7.94], [4.67, 6.94, 7.95], [1.12, 9.12, 7.9], [3.53, 8.23, 7.9], [1.13, 11.71, 7.9], [3.53, 12.6, 7.9], [5.71, 6.94, 9.33], [5.14, 10.42, 9.33], [2.0, 6.94, 10.23], [2.66, 10.42, 10.23], [4.67, 10.42, 11.5], [6.18, 6.95, 11.51], [3.09, 6.94, 11.54], [1.56, 10.42, 11.54], [4.17, 12.58, 11.54], [0.47, 11.72, 11.54], [4.18, 8.25, 11.54], [0.48, 9.11, 11.54], [2.64, 10.42, 12.85], [2.0, 6.95, 12.85], [5.1, 10.42, 13.7], [5.74, 13.89, 13.7], [1.55, 6.95, 15.01], [3.1, 10.42, 15.01], [0.0, 10.42, 15.01], [4.65, 6.95, 15.01], [1.1, 9.11, 15.01], [3.55, 8.25, 15.01], [1.1, 11.73, 15.01], [3.55, 12.58, 15.01], [5.74, 6.95, 16.32], [5.1, 10.42, 16.32], [2.0, 6.95, 17.17], [2.64, 10.42, 17.17], [4.65, 10.42, 18.48], [0.0, 6.95, 18.48], [3.1, 6.95, 18.48], [1.55, 10.42, 18.48], [4.19, 12.58, 18.48], [0.45, 11.73, 18.48], [4.19, 8.25, 18.48], [0.45, 9.11, 18.48], [2.64, 10.42, 19.79], [2.0, 6.95, 19.79], [5.1, 10.42, 20.64], [5.74, 13.89, 20.64], [1.56, 6.94, 21.99], [3.04, 10.42, 22.01], [6.19, 10.42, 21.93], [4.64, 6.97, 21.92], [1.08, 9.11, 21.98], [3.5, 8.25, 21.96], [1.11, 11.7, 21.95], [3.51, 12.59, 21.96], [5.77, 7.08, 23.19], [5.0, 10.43, 23.17], [1.91, 6.63, 24.22], [2.61, 10.42, 24.33], [4.58, 10.42, 25.22], [0.03, 6.96, 25.26], [3.18, 6.52, 25.46], [1.39, 10.41, 25.63], [4.01, 12.7, 25.65], [0.26, 11.7, 25.4], [4.04, 8.12, 25.65], [0.26, 9.13, 25.35], [3.38, 10.4, 27.02], [1.73, 7.3, 26.75], [0.31, 1.11, 39.25], [4.93, 3.42, 39.25], [1.85, 3.42, 39.07], [3.39, 1.1, 39.07], [3.4, 3.42, 36.97], [1.84, 1.11, 36.98], [4.95, 1.11, 37.01], [0.29, 3.42, 37.01], [0.3, 1.11, 34.75], [4.94, 3.42, 34.75], [1.85, 3.42, 34.75], [3.39, 1.11, 34.75], [3.37, 3.43, 32.52], [1.85, 1.13, 32.49], [4.93, 1.11, 32.53], [0.29, 3.43, 32.51], [0.27, 1.08, 30.29], [4.88, 3.43, 30.32], [1.79, 3.44, 30.26], [3.37, 1.1, 30.24], [3.35, 3.44, 28.08], [1.76, 1.25, 27.92], [4.96, 1.04, 28.25], [0.15, 3.42, 28.13], [0.31, 5.74, 39.25], [4.93, 8.05, 39.25], [1.85, 8.05, 39.07], [3.39, 5.73, 39.07], [3.4, 8.05, 36.97], [1.84, 5.74, 36.98], [4.95, 5.74, 37.01], [0.29, 8.05, 37.01], [0.3, 5.74, 34.75], [4.94, 8.06, 34.75], [1.85, 8.06, 34.75], [3.39, 5.74, 34.75], [3.41, 8.03, 32.51], [1.86, 5.73, 32.46], [4.94, 5.74, 32.51], [0.31, 8.03, 32.54], [0.28, 5.76, 30.21], [4.98, 8.05, 30.25], [1.87, 8.05, 30.28], [3.4, 5.76, 30.19], [3.53, 8.12, 27.61], [1.83, 5.65, 27.8], [4.9, 5.71, 28.1], [0.42, 8.16, 28.14], [0.31, 10.37, 39.25], [4.93, 12.68, 39.25], [1.85, 12.68, 39.07], [3.39, 10.36, 39.07], [3.4, 12.68, 36.97], [1.84, 10.37, 36.98], [4.95, 10.37, 37.01], [0.29, 12.68, 37.01], [0.3, 10.37, 34.75], [4.94, 12.69, 34.75], [1.85, 12.69, 34.75], [3.39, 10.37, 34.75], [3.4, 12.7, 32.53], [1.87, 10.36, 32.57], [4.95, 10.37, 32.57], [0.3, 12.7, 32.55], [0.37, 10.37, 30.45], [4.96, 12.68, 30.25], [1.86, 12.69, 30.3], [3.45, 10.37, 30.42], [3.49, 12.66, 27.62], [1.93, 10.39, 28.3], [5.08, 10.38, 28.37], [0.41, 12.62, 28.13]], "largest_force_eV_per_A": 0.116}, "notes_on_the_results": {"warnings": ["The Fermi level has reached r²SCAN's own conduction band, whose carriers hold it back, so the barriers are less sure. The edges are read just behind the relaxed atoms.", "The joined cell has rearranged, moving an atom of O in LuVO₄ by 1.4 Å, and another search could end elsewhere.", "The crystals have begun to react or mix, and the values include that. These atoms have lost at least half of their shortest bonds to their own crystal, and are bonded to the other: 1 O of LuVO₄ (from V to Ti).", "Relaxation hadn't settled in the joined cell (0.12 eV/Å)."]}, "run_times": ["structure search with the learned potential PET-MAD and D3 (216 atoms): 697 s on 16 vCPUs (AMD EPYC).", "r²SCAN+rVV10 potentials and edges of a bulk crystal in our DFT code (12 atoms): 6 s on 16 vCPUs (AMD EPYC).", "HSE06 band edges of a bulk crystal in our DFT code (12 atoms): 53 s on 16 vCPUs (AMD EPYC).", "r²SCAN+rVV10 relaxation of a slab in our DFT code, 3 runs (144 to 216 atoms): 2,013 to 15,062 s each on 16 vCPUs (Intel Xeon).", "r²SCAN+rVV10 relaxation of a slab in our DFT code (216 atoms): 10,934 s on 60 vCPUs (Intel Xeon).", "r²SCAN+rVV10 single point of a slab in our DFT code (216 atoms): 2,305 s on 60 vCPUs (Intel Xeon).", "r²SCAN+rVV10 single point of a slab in our DFT code (144 atoms): 976 s on 16 vCPUs (Intel Xeon).", "r²SCAN+rVV10 relaxation of a slab in our DFT code (72 atoms): 133 s on 16 vCPUs (Intel Xeon).", "r²SCAN+rVV10 single point of a slab in our DFT code (72 atoms): 120 s on 16 vCPUs (Intel Xeon)."]}